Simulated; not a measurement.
{"material": "Fm-3m NbN(100) on P-1 In₄Sn₃O₁₂(01-1)", "family": "metals on semiconductors and insulators", "design": {"substrate": "In4Sn3O12", "film": "NbN", "fit": 1}, "method": "One abrupt interface between two stoichiometric slabs in vacuum, at 0 K, with the film strained to the substrate. Indices are on the axes of each space group's standard setting. Each crystal was relaxed beforehand in r²SCAN+rVV10 in VASP. The learned potential PET-MAD ranked its faces and endings, and with D3 chose the arrangement, and but for magnetic metals and some other magnets set the film's thinning and inner displacements and each slab's far face, which DFT holds as they are. r²SCAN+rVV10 in our DFT code (PAW, 480 eV, dipole correction) relaxed up to 6 Å on each side of the interface, and the same atoms of each slab alone, for up to three pairs of endings. The values are those of the pair with the highest work of separation less the cost of its two cuts, which is the potential's less what the bare slabs gain in DFT. Band edges are those of the unstrained bulk crystals in HSE06, plus any spin–orbit shift from r²SCAN in VASP, lined up by the atoms' potentials in each slab's middle, and followed to the interface along any field there.", "check_against_measurements": {"summary": "The barriers were compared with published measurements on 249 pairs, whatever face was measured and with a pair's two barriers related by its measured gap, and were 0.45 eV off for electrons and 0.53 for holes (root mean square), with the largest misses on wide gaps. Their differences between two substrates under one metal beat predicting none, though for electrons only narrowly without the gaps of over 5 eV, but those between two metals on one substrate didn't: they were 0.44 eV off against 0.38, though 70% of those measured at 0.2 eV or more had the right sign. The works were compared with those of 62 pairs, mostly from liquid drops on ceramics or glass and then raised by 28% (the median by which the solid metals' calculated surface energies exceed their liquids' measured surface tensions), and were 0.76 J/m² too high on average, most of all on nitrides, SiC and diamond, and their differences were worse than predicting none (1.04 against 0.54 J/m²). The dipole is unchecked. Where two metals' barriers were calculated to differ by 0.65 eV or more, the measured difference was typically a third of that, so a ranking of metals is the calculation's, and may not hold in real contacts. The 25 electron barriers that were calculated at 0.6 eV or less, with 1.5 eV or more for holes, were 0.5 eV too low on average. About a fifth of the library was added after this comparison: most of its magnets, ordered alloys and semimetals, every crystal of over 24 atoms, and those with Pr, Nd or a noble gas. Eleven electron barriers with those metals, seven of them Cr's, were then 0.77 eV off, or 0.43 without Cr on BN, which was 2.2 eV too low. Three more were stopped unfinished.", "properties": {"electron barrier": {"bar": "missed, with an error in a change of substrate of 0.63 eV, against a bar of 0.40 and 1.31 for predicting no change", "least_change_taken_as_resolved": "0.65 eV"}, "hole barrier": {"bar": "missed, with an error in a change of substrate of 0.80 eV, against a bar of 0.40 and 1.71 for predicting no change", "least_change_taken_as_resolved": "0.8 eV"}}, "failed": {"a barrier's change between two metals on one substrate": "an error of 0.44 eV, against a bar of 0.40 and 0.38 for predicting no change", "work of separation": "an error in a change of 1.04 J/m², against a bar of 0.45 and 0.54 for predicting no change"}}, "known_limit": "Against measurements of liquid metals on crystals with a gap, this method's works of separation did worse than predicting no change. They are those of ideal, clean faces, and can be many times the measured ones, above all on diamond, SiC and nitrides.", "warnings": ["Only those faces of In₄Sn₃O₁₂ that have small cells were tried, so it may have one of lower energy.", "In₄Sn₃O₁₂ is an ordered cell, which stands for a crystal whose mixed atoms are usually disordered.", "Nothing tests how far the two crystals would react in time, or whether this interface could be grown. Other faces, endings or oxygen contents can give very different values."], "caution": "Some of these results are doubtful; see the notes after them.", "substrate": {"formula": "In4Sn3O12", "space_group": "P-1", "lattice_lengths_A": [6.178, 6.266, 12.492], "face": "(01-1)", "cells_in_the_ending": 1, "outer_planes_before_relaxing": "O₄, O₂ at 0.6 Å, InSn₃ at 0.9 Å, In₃O at 1.2 Å", "on_the_relaxed_bare_face": "each element's outermost atom lies at a depth of 0.0 Å for O, 0.8 Å for In and 1.0 Å for Sn", "hse06_gap_eV": 2.78, "r2scan_rvv10_gap_without_spin_orbit_coupling_eV": 1.78, "spin_orbit_coupling_included": true, "bare_ionisation_energy_eV": 8.23, "bare_electron_affinity_eV": 5.45}, "film": {"formula": "NbN", "space_group": "Fm-3m", "lattice_lengths_A": [4.404, 4.404, 4.404], "face": "(100)", "cells_in_the_ending": 1, "outer_planes_before_relaxing": "NbN, NbN at 2.2 Å", "on_the_relaxed_bare_face": "each element's outermost atom lies at a depth of 0.0 Å for N and 0.4 Å for Nb", "note": "The lattice lengths are the unstrained crystal's, and the bare levels the strained film's.", "bare_work_function_eV": 3.11}, "fit": "8 cells of NbN(100) on 1 of In₄Sn₃O₁₂(01-1), with [01-1] along [100], in 78.2 Å² and 248 atoms; the film is strained by +1.6% and −0.8% in the plane and +0.1% along its normal", "values": {"electron_barrier_eV": -0.44, "hole_barrier_eV": 3.22, "work_of_separation_J_per_m2": 2.47, "shortest_distance_across_A": 1.94, "interface_dipole_eV": -1.9}, "standard_errors": {"electron_barrier_eV": 0.44, "hole_barrier_eV": 0.44, "interface_dipole_eV": 0.44}, "definitions": {"electron_barrier_eV": "The substrate's conduction edge less the Fermi level.", "hole_barrier_eV": "The Fermi level less the substrate's valence edge.", "work_of_separation_J_per_m2": "The energy to part the interface into two relaxed slabs, with the film still strained.", "shortest_distance_across_A": "The shortest distance between an atom of the substrate and one of the film.", "interface_dipole_eV": "How far joining raises the film's levels against the substrate's, from where a common vacuum level puts them.", "standard_errors": "Rough allowances for tied endings, a field in a slab, charge in r²SCAN's bands or a semimetal's gap on the k-mesh. They aren't statistical, and leave out the method's own error."}, "search": ["the learned potential PET-MAD, with D3's dispersion, relaxed 32 placings of 2 pairs of endings, and has a work of separation of 2.22 J/m² for this one", "In₄Sn₃O₁₂ ends, before relaxing and in one cell of its face, in O₄, O₂ at 0.6 Å, InSn₃ at 0.9 Å, In₃O at 1.2 Å", "NbN ends, before relaxing and in one cell of its face, in NbN, NbN at 2.2 Å"], "other_endings": ["in the same DFT with In₄Sn₃O₁₂ ending in O₂, O₃ at 0.4 Å, In₃O at 0.9 Å, InSn₃ at 1.2 Å, which ranks 0.23 J/m² behind: electron barrier −0.77 eV, hole barrier 3.55 eV, dipole −1.48 eV and work of separation 2.26 J/m², with a bare ionisation energy of 8.14 eV for In₄Sn₃O₁₂ and Nb–O nearest across (its joined cell's furthest atom, of O, moved 0.84 Å; less sure, for charge in r²SCAN's own bands and a negative barrier)"], "bonding": "shortest distance across 1.94 Å (Nb–O, the film's atom first); contacts within 1.17 times their covalent radii and 0.7 Å of both atoms' shortest: Nb–O 7.7 per nm² at 1.94–2.13 Å, Nb–Sn 2.6 per nm² at 2.89–3.00 Å", "structure": {"cell_A": [[6.178, 0.0, 0.0], [-3.084, 12.652, 0.0], [0.0, 0.0, 50.4]], "symbols": "O O O O O O In Sn Sn Sn In In In O O O O O O O O O O O O In In In Sn Sn Sn In O O O O O O O O O O O O In Sn Sn Sn In In In O O O O O O O O O O O O In In In Sn Sn Sn In O O O O O O O O O O O O In Sn Sn Sn In In In O O O O O O O O O O O O In In In Sn Sn Sn In O O O O O O O O O O O O In Sn Sn Sn In In In O O O O O O O O O O O O In In In Sn Sn Sn In O O O O O O Nb N Nb N Nb N Nb N Nb N Nb N Nb N Nb N Nb N Nb N Nb N Nb N Nb N Nb N Nb N Nb N Nb N Nb N Nb N Nb N Nb N Nb N Nb N Nb N Nb N Nb N Nb N Nb N Nb N Nb N Nb N Nb N Nb N Nb N Nb N Nb N Nb N Nb N Nb N Nb N Nb N Nb N Nb N Nb N Nb N Nb N Nb N Nb N", "substrate_atoms": 152, "positions_from_the_learned_potential_A": [[-0.54, 9.84, 7.3], [2.55, 8.16, 7.5], [2.65, 11.39, 7.72], [-0.32, 6.12, 7.55], [-0.23, 3.13, 7.77], [2.62, 4.43, 7.81], [-1.49, 8.03, 8.09], [-1.58, 11.31, 8.33], [4.68, 4.65, 8.31], [1.66, 2.68, 8.34], [1.66, 6.46, 8.36], [5.01, 0.62, 8.43], [1.42, 9.78, 8.37], [1.01, 0.75, 8.18], [3.59, 2.14, 8.78], [0.28, 11.83, 8.96], [3.77, 6.38, 9.15], [-2.11, 9.63, 9.39], [0.41, 8.1, 9.36], [4.87, 4.27, 10.29], [1.38, 2.7, 10.35], [1.46, 5.96, 10.53], [5.05, 0.69, 10.59], [1.71, 10.18, 10.66], [-1.81, 11.83, 10.83], [3.82, 2.56, 11.01], [0.4, 11.73, 11.12], [3.54, 6.0, 11.24], [3.61, 9.85, 11.31], [0.72, 7.9, 11.36], [0.68, 1.05, 11.45], [0.52, 4.42, 11.54], [2.8, 7.98, 11.67], [-0.61, 9.43, 11.87], [-0.72, 6.42, 12.02], [2.7, 1.1, 12.06], [2.88, 4.14, 12.19], [-0.46, 2.64, 12.28], [0.62, 11.61, 13.23], [3.42, 10.1, 13.33], [0.54, 0.47, 13.44], [0.84, 7.83, 13.5], [0.72, 4.87, 13.68], [3.47, 6.27, 13.91], [-0.4, 9.86, 14.0], [2.54, 0.57, 14.11], [-0.62, 6.39, 14.13], [2.65, 4.39, 14.22], [2.73, 8.27, 14.31], [-0.27, 2.49, 14.36], [2.48, 11.67, 14.47], [1.9, 2.48, 14.54], [4.56, 4.04, 14.83], [4.38, 0.96, 14.87], [-1.37, 8.28, 14.95], [-1.15, 11.54, 15.18], [1.44, 9.92, 15.28], [-0.31, 6.17, 16.14], [2.28, 4.56, 16.24], [2.5, 7.82, 16.46], [-0.16, 2.48, 16.54], [2.75, 12.05, 16.59], [2.31, 0.96, 16.87], [4.83, 4.43, 16.95], [4.49, 0.95, 17.05], [-1.59, 7.83, 17.11], [-1.52, 11.71, 17.2], [1.75, 9.7, 17.28], [1.67, 2.87, 17.31], [1.53, 6.24, 17.42], [-2.34, 9.83, 17.51], [0.42, 11.22, 17.74], [0.3, 8.26, 17.91], [3.68, 2.97, 17.97], [3.89, 5.99, 18.09], [0.52, 4.49, 18.18], [4.71, 0.8, 19.14], [-1.75, 11.94, 19.23], [1.55, 2.31, 19.35], [1.85, 9.67, 19.4], [1.73, 6.72, 19.58], [-1.7, 8.11, 19.81], [0.61, 11.7, 19.9], [3.56, 2.41, 20.01], [0.39, 8.24, 20.04], [3.66, 6.23, 20.12], [-2.44, 10.11, 20.21], [0.74, 4.33, 20.27], [0.39, 0.86, 20.37], [2.91, 4.32, 20.45], [-0.6, 5.89, 20.73], [5.39, 2.8, 20.78], [-0.36, 10.12, 20.86], [2.94, 0.73, 21.08], [2.45, 11.76, 21.18], [0.7, 8.02, 22.04], [3.29, 6.4, 22.14], [3.52, 9.66, 22.37], [0.85, 4.32, 22.45], [0.67, 1.24, 22.49], [3.33, 2.81, 22.78], [-0.33, 6.27, 22.85], [-0.68, 2.8, 22.96], [-0.58, 9.67, 23.01], [2.58, 0.9, 23.1], [2.76, 11.54, 23.19], [2.68, 4.72, 23.21], [2.54, 8.08, 23.32], [-1.33, 11.67, 23.41], [4.51, 0.41, 23.64], [1.31, 10.11, 23.82], [4.69, 4.82, 23.88], [-1.28, 7.83, 23.99], [1.53, 6.33, 24.09], [-0.51, 2.64, 25.05], [2.39, 1.15, 25.16], [2.58, 4.11, 25.29], [2.83, 11.53, 25.32], [2.75, 8.57, 25.54], [-0.7, 9.94, 25.81], [4.67, 0.91, 25.8], [4.56, 4.26, 25.93], [1.39, 10.08, 25.91], [-1.49, 8.02, 26.0], [-1.43, 11.96, 26.03], [1.77, 6.2, 26.15], [1.34, 2.7, 26.17], [3.91, 6.16, 26.22], [0.41, 7.74, 26.66], [0.26, 4.64, 26.66], [0.65, 12.0, 26.8], [4.13, 2.57, 27.2], [0.34, 0.97, 27.04], [1.7, 9.9, 27.94], [-1.82, 8.03, 28.13], [-1.63, 11.59, 28.16], [1.82, 6.22, 28.34], [1.66, 2.9, 28.32], [4.39, 4.78, 28.52], [0.61, 8.08, 28.77], [0.36, 4.61, 28.81], [0.5, 11.49, 28.88], [3.62, 2.97, 29.15], [0.74, 0.98, 29.0], [3.62, 6.47, 29.36], [3.71, 9.89, 28.85], [2.51, 0.36, 29.98], [-0.33, 2.69, 29.9], [2.39, 12.43, 29.88], [-0.24, 6.43, 29.98], [-0.4, 9.66, 29.88], [2.46, 8.93, 30.14], [1.17, 1.52, 42.82], [2.72, 12.59, 43.1], [2.71, 12.59, 40.9], [1.17, 1.52, 40.72], [1.17, 1.51, 38.56], [2.71, 12.59, 38.56], [5.84, 0.04, 36.34], [1.3, 1.55, 36.42], [0.99, 1.47, 34.22], [2.65, 12.45, 34.15], [2.5, 12.54, 31.95], [1.11, 1.46, 32.05], [4.26, 1.52, 42.82], [-0.37, 12.59, 43.1], [-0.37, 12.59, 40.9], [4.26, 1.52, 40.72], [4.25, 1.51, 38.56], [-0.38, 12.59, 38.56], [-0.48, 12.4, 36.35], [4.14, 1.32, 36.39], [4.36, 1.59, 34.21], [2.67, 0.04, 34.18], [-0.48, 12.53, 32.01], [4.19, 1.48, 32.04], [1.17, 4.68, 42.82], [-0.37, 3.1, 43.1], [-0.38, 3.1, 40.9], [1.17, 4.68, 40.72], [1.17, 4.68, 38.56], [-0.38, 3.1, 38.56], [-0.43, 2.94, 36.36], [1.22, 4.48, 36.35], [1.31, 4.77, 34.12], [-0.26, 3.21, 34.18], [-0.4, 2.93, 31.98], [1.26, 4.58, 31.85], [4.26, 4.68, 42.82], [2.72, 3.1, 43.1], [2.71, 3.1, 40.9], [4.26, 4.68, 40.72], [4.26, 4.68, 38.56], [2.71, 3.1, 38.56], [2.91, 3.08, 36.37], [4.34, 4.75, 36.37], [4.24, 4.55, 34.12], [2.64, 2.98, 34.18], [2.86, 3.2, 32.05], [4.4, 4.67, 31.94], [1.17, 7.84, 42.82], [-0.37, 6.26, 43.1], [-0.38, 6.26, 40.9], [1.17, 7.84, 40.72], [1.17, 7.84, 38.56], [-0.38, 6.26, 38.56], [-0.16, 6.2, 36.38], [1.08, 7.96, 36.43], [1.3, 7.68, 34.27], [-0.38, 6.23, 34.18], [-0.13, 6.18, 31.99], [1.21, 7.78, 32.13], [4.26, 7.84, 42.82], [2.72, 6.26, 43.1], [2.71, 6.26, 40.9], [4.26, 7.84, 40.72], [4.26, 7.84, 38.56], [2.71, 6.26, 38.56], [2.62, 6.28, 36.38], [-1.81, 7.68, 36.44], [-1.93, 7.95, 34.26], [2.92, 6.24, 34.23], [2.79, 6.18, 32.11], [-1.85, 7.82, 32.1], [1.18, 11.01, 42.82], [-0.37, 9.43, 43.1], [-0.38, 9.43, 40.9], [1.17, 11.01, 40.72], [1.17, 11.0, 38.56], [-0.38, 9.42, 38.56], [-0.52, 9.51, 36.35], [1.22, 10.95, 36.39], [0.98, 11.01, 34.16], [-0.27, 9.28, 34.18], [-0.47, 9.56, 32.0], [1.12, 10.95, 31.96], [-1.91, 11.01, 42.82], [2.72, 9.43, 43.1], [2.71, 9.43, 40.9], [-1.92, 11.01, 40.72], [-1.92, 11.0, 38.56], [2.71, 9.42, 38.56], [2.78, 9.27, 36.35], [-2.12, 10.99, 36.36], [-1.84, 10.92, 34.15], [2.63, 9.49, 34.19], [2.77, 9.28, 32.01], [-2.04, 11.0, 31.93]], "relaxed_positions_A": [[-0.54, 9.84, 7.3], [2.55, 8.16, 7.5], [2.65, 11.39, 7.72], [-0.32, 6.12, 7.55], [-0.23, 3.13, 7.77], [2.62, 4.43, 7.81], [-1.49, 8.03, 8.09], [-1.58, 11.31, 8.33], [4.68, 4.65, 8.31], [1.66, 2.68, 8.34], [1.66, 6.46, 8.36], [5.01, 0.62, 8.43], [1.42, 9.78, 8.37], [1.01, 0.75, 8.18], [3.59, 2.14, 8.78], [0.28, 11.83, 8.96], [3.77, 6.38, 9.15], [-2.11, 9.63, 9.39], [0.41, 8.1, 9.36], [4.87, 4.27, 10.29], [1.38, 2.7, 10.35], [1.46, 5.96, 10.53], [5.05, 0.69, 10.59], [1.71, 10.18, 10.66], [-1.81, 11.83, 10.83], [3.82, 2.56, 11.01], [0.4, 11.73, 11.12], [3.54, 6.0, 11.24], [3.61, 9.85, 11.31], [0.72, 7.9, 11.36], [0.68, 1.05, 11.45], [0.52, 4.42, 11.54], [2.8, 7.98, 11.67], [-0.61, 9.43, 11.87], [-0.72, 6.42, 12.02], [2.7, 1.1, 12.06], [2.88, 4.14, 12.19], [-0.46, 2.64, 12.28], [0.62, 11.61, 13.23], [3.42, 10.1, 13.33], [0.54, 0.47, 13.44], [0.84, 7.83, 13.5], [0.72, 4.87, 13.68], [3.47, 6.27, 13.91], [-0.4, 9.86, 14.0], [2.54, 0.57, 14.11], [-0.62, 6.39, 14.13], [2.65, 4.39, 14.22], [2.73, 8.27, 14.31], [-0.27, 2.49, 14.36], [2.48, 11.67, 14.47], [1.9, 2.48, 14.54], [4.56, 4.04, 14.83], [4.38, 0.96, 14.87], [-1.37, 8.28, 14.95], [-1.15, 11.54, 15.18], [1.44, 9.92, 15.28], [-0.31, 6.17, 16.14], [2.28, 4.56, 16.24], [2.5, 7.82, 16.46], [-0.16, 2.48, 16.54], [2.75, 12.05, 16.59], [2.31, 0.96, 16.87], [4.83, 4.43, 16.95], [4.49, 0.95, 17.05], [-1.59, 7.83, 17.11], [-1.52, 11.71, 17.2], [1.75, 9.7, 17.28], [1.67, 2.87, 17.31], [1.53, 6.24, 17.42], [-2.34, 9.83, 17.51], [0.42, 11.22, 17.74], [0.3, 8.26, 17.91], [3.68, 2.97, 17.97], [3.89, 5.99, 18.09], [0.52, 4.49, 18.18], [4.71, 0.8, 19.14], [-1.75, 11.94, 19.23], [1.55, 2.31, 19.35], [1.85, 9.67, 19.4], [1.73, 6.72, 19.58], [-1.7, 8.11, 19.81], [0.61, 11.7, 19.9], [3.56, 2.41, 20.01], [0.39, 8.24, 20.04], [3.66, 6.23, 20.12], [-2.44, 10.11, 20.21], [0.74, 4.33, 20.27], [0.39, 0.86, 20.37], [2.91, 4.32, 20.45], [-0.6, 5.89, 20.73], [5.39, 2.8, 20.78], [-0.36, 10.12, 20.86], [2.94, 0.73, 21.08], [2.45, 11.76, 21.18], [0.7, 8.02, 22.04], [3.29, 6.4, 22.14], [3.52, 9.66, 22.37], [0.85, 4.32, 22.45], [0.67, 1.24, 22.49], [3.33, 2.81, 22.78], [-0.33, 6.27, 22.85], [-0.68, 2.8, 22.96], [-0.58, 9.67, 23.01], [2.58, 0.9, 23.1], [2.76, 11.54, 23.19], [2.68, 4.72, 23.21], [2.54, 8.08, 23.32], [-1.33, 11.67, 23.41], [4.51, 0.41, 23.64], [1.31, 10.11, 23.82], [4.69, 4.82, 23.88], [-1.28, 7.83, 23.99], [1.53, 6.33, 24.09], [-0.52, 2.64, 25.04], [2.37, 1.15, 25.14], [2.59, 4.1, 25.26], [2.84, 11.53, 25.3], [2.74, 8.58, 25.51], [-0.7, 9.95, 25.75], [4.66, 0.91, 25.81], [4.56, 4.26, 25.96], [1.38, 10.09, 25.92], [-1.5, 8.03, 26.01], [-1.44, 11.96, 26.05], [1.76, 6.22, 26.16], [1.34, 2.71, 26.18], [3.9, 6.17, 26.19], [0.4, 7.77, 26.67], [0.26, 4.65, 26.65], [0.64, 12.0, 26.79], [4.08, 2.55, 27.17], [0.33, 0.97, 27.05], [1.7, 9.91, 27.93], [-1.88, 8.05, 28.1], [-1.61, 11.58, 28.16], [1.84, 6.22, 28.32], [1.64, 2.89, 28.31], [4.39, 4.77, 28.47], [0.67, 8.09, 28.81], [0.37, 4.63, 28.82], [0.51, 11.5, 28.9], [3.63, 2.96, 29.15], [0.73, 0.99, 29.02], [3.66, 6.48, 29.34], [3.71, 9.91, 28.89], [2.52, 0.41, 29.96], [-0.37, 2.71, 29.88], [2.38, 12.43, 29.86], [-0.27, 6.45, 29.94], [-0.41, 9.63, 29.88], [2.42, 8.93, 30.13], [1.17, 1.45, 42.84], [2.72, 12.52, 43.11], [2.71, 12.52, 40.92], [1.16, 1.45, 40.73], [1.16, 1.45, 38.57], [2.71, 12.52, 38.57], [5.79, -0.03, 36.38], [1.21, 1.55, 36.42], [1.0, 1.41, 34.2], [2.61, 12.43, 34.16], [2.62, 12.41, 31.97], [1.1, 1.49, 32.04], [4.26, 1.45, 42.84], [-0.37, 12.52, 43.11], [-0.38, 12.52, 40.92], [4.25, 1.45, 40.73], [4.25, 1.45, 38.57], [-0.38, 12.52, 38.57], [-0.54, 12.4, 36.41], [4.14, 1.33, 36.41], [4.37, 1.57, 34.22], [2.67, 0.04, 34.21], [-0.55, 12.58, 32.03], [4.21, 1.44, 32.12], [1.17, 4.61, 42.84], [-0.37, 3.03, 43.11], [-0.38, 3.03, 40.92], [1.16, 4.62, 40.73], [1.16, 4.61, 38.57], [-0.38, 3.03, 38.57], [-0.5, 3.0, 36.4], [1.21, 4.5, 36.31], [1.24, 4.71, 34.0], [-0.26, 3.16, 34.2], [-0.41, 3.03, 31.98], [1.24, 4.59, 31.71], [4.26, 4.61, 42.84], [2.71, 3.03, 43.11], [2.71, 3.03, 40.92], [4.25, 4.62, 40.73], [4.25, 4.61, 38.57], [2.71, 3.03, 38.57], [2.89, 3.08, 36.43], [4.3, 4.76, 36.32], [4.31, 4.57, 34.01], [2.69, 3.01, 34.21], [2.84, 3.21, 32.03], [4.36, 4.7, 31.77], [1.17, 7.78, 42.84], [-0.37, 6.2, 43.11], [-0.38, 6.2, 40.92], [1.16, 7.78, 40.73], [1.16, 7.78, 38.57], [-0.38, 6.19, 38.57], [-0.18, 6.18, 36.42], [1.06, 7.94, 36.42], [1.27, 7.67, 34.25], [-0.4, 6.22, 34.18], [-0.23, 6.1, 31.98], [1.14, 7.78, 32.16], [4.26, 7.78, 42.84], [2.72, 6.2, 43.11], [2.71, 6.2, 40.92], [4.25, 7.78, 40.73], [4.25, 7.78, 38.57], [2.71, 6.19, 38.57], [2.6, 6.25, 36.43], [-1.86, 7.71, 36.45], [-2.04, 7.86, 34.27], [2.85, 6.13, 34.27], [2.81, 6.18, 32.09], [-1.91, 7.81, 32.12], [1.17, 10.94, 42.84], [-0.37, 9.36, 43.11], [-0.38, 9.36, 40.92], [1.17, 10.94, 40.73], [1.16, 10.94, 38.57], [-0.38, 9.36, 38.57], [-0.51, 9.54, 36.45], [1.19, 10.96, 36.4], [0.9, 11.0, 34.18], [-0.39, 9.26, 34.23], [-0.56, 9.52, 32.0], [1.05, 10.96, 31.97], [-1.92, 10.94, 42.84], [2.72, 9.36, 43.11], [2.71, 9.36, 40.92], [-1.92, 10.94, 40.73], [-1.92, 10.94, 38.57], [2.71, 9.36, 38.57], [2.73, 9.28, 36.33], [-2.13, 10.96, 36.25], [-1.9, 10.95, 34.01], [2.6, 9.48, 34.16], [2.66, 9.38, 32.0], [-2.04, 10.98, 31.73]], "largest_force_eV_per_A": 0.112}, "notes_on_the_results": {"warnings": ["The Fermi level has reached r²SCAN's own conduction band, whose carriers hold it back, so the barriers are less sure. The edges are read just behind the relaxed atoms.", "A negative barrier's size isn't reliable, since the edges were corrected after the charge had settled, and the k-mesh misses the band's extremum. It means that there is little or no barrier, and that the other is about the gap."]}, "run_times": ["structure search with the learned potential PET-MAD and D3 (248 atoms): 1,524 s on 16 vCPUs (AMD EPYC).", "r²SCAN+rVV10 potentials and edges of a bulk crystal in our DFT code (38 atoms): 14 s on 16 vCPUs (AMD EPYC).", "HSE06 band edges of a bulk crystal in our DFT code (38 atoms): 17 s on 60 vCPUs (AMD EPYC).", "r²SCAN+rVV10 relaxation of a slab in our DFT code, 8 runs (96 to 248 atoms): 161 to 3,838 s each on 16 vCPUs (AMD EPYC, Intel Xeon).", "r²SCAN+rVV10 single point of a slab in our DFT code, 4 runs (152 to 248 atoms): 120 to 607 s each on 60 vCPUs (Intel Xeon).", "r²SCAN+rVV10 single point of a slab in our DFT code (96 atoms): 86 s on 16 vCPUs (AMD EPYC)."]}